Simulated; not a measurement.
{"property": "segregation of a dopant, solute or vacancy to a planar fault", "host": "AlAs", "host_structure": "zinc-blende", "fault": "antiphase boundary on (1 1 0)", "guest": "Ge on a site of As, at a charge of −1", "series": ["Guests on sites of As at the antiphase boundary on (1 1 0) in zinc-blende AlAs"], "definition": "A segregation energy is that of the cell with the guest at a site, less that with it at the reference, 9.1 Å from the fault's middle. A negative one means that the fault binds the guest. The two elements change places across the boundary, so that as built like atoms bond, as many of each. As the clean fault relaxed, its two sides moved 0.4 Å sideways from the ideal structure's. The cell has a uniform background of opposite charge, and no free carriers. The record is for this charge alone, which needn't be the stable one.", "method": "r²SCAN, with plane waves and PAW, in a fixed periodic cell of 216 sites, in which the faults lie 18 Å apart and the guest 11.4 Å from its images. The learned potential PET-MAD, which knows no charge, relaxed 20 starts, with the guest or its neighbours pushed off each site. r²SCAN relaxed every atom, from each ideal site, shaken and without symmetry. The plane waves faded out smoothly about a cutoff of 390 eV, with Gaussian smearing of 0.01 eV, and energies are taken to zero width. The k-mesh was 2×2×1, shifted off Γ. The DFT code's search for lower electronic states ran on each final structure, and included magnetic ones. HSE06 and PBEsol repeated the main sites as single points on r²SCAN's structures, at 300 and 300 eV. The structures were scaled by 0.999 for PBEsol, which brings the pure host to that functional's own volume. There is no spin–orbit coupling, and no vibration or temperature. Neighbours are listed out to 3.00 Å, or to 1.22 times the nearest one's distance if that is more.", "known_errors": "No segregation energy has been checked against a measurement. Wider or longer cells moved ten guests' energies by 0.003 eV (3%) on average, and at most by 0.019. A search with about three times the starts, and harder shakes, changed one of 32 cases drawn at random by over 0.01 eV: an interstitial H, by 0.08. None of those guests had a lone pair.", "doubts": ["Some of these results are doubtful; see the notes after them."], "segregation_energy_on_the_site_nearest_the_fault's_middle_eV": {"r2SCAN": -0.511, "HSE06": -0.518, "PBEsol": -0.453}, "agreement": "The methods agree on the sign. They span 0.065, or 13% of their mean size.", "sites": [{"height_ang": -1.08, "segregation_energy_eV": {"r2SCAN": -0.511, "HSE06": -0.518, "PBEsol": -0.453}, "r2SCAN": {"without_the_guest": {"neighbours_ang": "1 As at 2.462, 2 Al at 2.484, 1 Al at 2.492"}, "neighbours_ang": "2 Al at 2.443, 1 Al at 2.448, 1 As at 2.469", "move_off_the_site_ang": 0.02, "gap_on_a_mesh_that_misses_the_band_edges_eV": 1.08}}, {"height_ang": -3.09, "segregation_energy_eV": {"r2SCAN": 0.053, "HSE06": 0.056, "PBEsol": 0.05}, "r2SCAN": {"without_the_guest": {"neighbours_ang": "1 Al at 2.444, 2 Al at 2.451, 1 Al at 2.462"}, "neighbours_ang": "1 Al at 2.403, 2 Al at 2.409, 1 Al at 2.421", "move_off_the_site_ang": 0.01, "gap_on_a_mesh_that_misses_the_band_edges_eV": 1.16}}, {"height_ang": -5.05, "segregation_energy_eV": {"r2SCAN": -0.022}, "r2SCAN": {"without_the_guest": {"neighbours_ang": "2 Al at 2.458, 2 Al at 2.470"}, "neighbours_ang": "2 Al at 2.412, 2 Al at 2.426", "move_off_the_site_ang": 0.01, "gap_on_a_mesh_that_misses_the_band_edges_eV": 1.3}}, {"height_ang": -7.09, "segregation_energy_eV": {"r2SCAN": 0.032}, "r2SCAN": {"without_the_guest": {"neighbours_ang": "2 Al at 2.454, 2 Al at 2.458"}, "neighbours_ang": "4 Al at 2.409", "move_off_the_site_ang": 0.0, "gap_on_a_mesh_that_misses_the_band_edges_eV": 1.4}}, {"height_ang": 9.09, "role": "the reference", "stands_at_eV": 0.0, "r2SCAN": {"without_the_guest": {"neighbours_ang": "2 Al at 2.460, 2 Al at 2.465"}, "neighbours_ang": "2 Al at 2.413, 2 Al at 2.420", "move_off_the_site_ang": 0.0, "gap_on_a_mesh_that_misses_the_band_edges_eV": 1.49}}], "clean_fault_r2SCAN": {"energy_mJ_per_m2": 978, "expansion_along_the_normal_ang": 0.1, "volume_for_each_site_ang3": 23.02}, "perfect_crystal_r2SCAN": {"space_group": "F-43m (216)", "unstrained_cell_to_which_the_indices_refer": {"a_ang": 5.679, "b_ang": 5.679, "c_ang": 5.679, "alpha": 90.0, "beta": 90.0, "gamma": 90.0}, "bulk_modulus_at_fixed_shape_and_sites_GPa": 76, "unstrained_gap_eV": 1.81}, "structures_r2SCAN": {"about": "The atoms are those nearest the guest, in Å from it, with z along the fault's normal.", "cell_ang": [[0.0, 11.358, 0.0], [-12.047, 0.0, 0.0], [0.0, 0.0, 36.341]], "at_a_height_of_-1.08_ang": ["Ge 0.000 0.000 0.000", "Al -1.985 -1.422 0.086", "Al 1.985 -1.423 0.085", "Al 0.001 1.532 -1.909", "As 0.001 1.177 2.171", "Al -1.972 2.632 2.081", "Al 1.974 2.632 2.081", "As -2.017 -2.734 -2.014", "As 2.019 -2.734 -2.014", "As 0.001 0.124 -3.969", "As 4.021 0.008 -0.002", "As -4.021 0.008 -0.002", "As -2.004 2.968 -2.025", "As 2.006 2.968 -2.024", "Al 0.001 -0.314 4.114", "Al -2.028 -3.031 2.045", "Al 2.028 -3.031 2.044"], "at_the_reference": ["Ge 0.000 0.000 0.000", "Al -1.969 1.395 0.000", "Al 1.969 1.394 0.000", "Al 0.000 -1.401 -1.974", "Al 0.000 -1.401 1.974", "As 4.017 0.009 0.000", "As -4.017 0.009 0.000", "As -2.005 -2.852 2.013", "As -2.020 2.851 -1.998", "As -2.020 2.851 1.998", "As 2.005 -2.852 -2.013", "As 2.020 2.851 -1.998", "As 2.020 2.851 1.998", "As -2.005 -2.852 -2.013", "As 2.005 -2.852 2.013", "As 0.000 -0.010 -4.044", "As 0.000 -0.010 4.044"]}, "notes_on_the_results": {"doubts": ["The two farthest sites differ by 0.032 eV, or 6% of the largest energy near the fault, so the reference is that uncertain."]}, "run_times": ["r²SCAN relaxation of the perfect crystal, in the DFT code (2 atoms): 7 s on 8 vCPUs (AMD EPYC).", "a search of a boundary's structures on the learned potential PET-MAD (36 atoms): 32 s on 16 vCPUs (AMD EPYC).", "r²SCAN relaxation of a fault, with single points of it and of the perfect crystal, in the DFT code (36 atoms): 266 s on 16 vCPUs (AMD EPYC).", "a search of a guest's sites and forms on the learned potential PET-MAD (216 atoms): 121 s on 16 vCPUs (AMD EPYC).", "r²SCAN runs of the wide cell without a guest, in the DFT code, 2 runs (216 atoms): 44 to 139 s each on 16 vCPUs (AMD EPYC, AMD EPYC 9755).", "r²SCAN relaxation and single point of a guest at one site, in the DFT code, 5 runs (216 atoms): 334 to 936 s each on 16 vCPUs (AMD EPYC, Intel Xeon).", "HSE06 single points on r²SCAN's structures, in the DFT code (216 atoms): 56 s on one H100.", "PBEsol search for the perfect crystal's volume, in the DFT code (2 atoms): 4 s on 8 vCPUs (AMD EPYC).", "PBEsol single points on r²SCAN's structures, in the DFT code, 3 runs (216 atoms): 215 to 348 s each on 16 vCPUs (AMD EPYC 9755, Intel Xeon 6975P-C)."]}